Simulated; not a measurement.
{"series": "Selective deposition: Ru(PhEt)(Et-chd) [(1-ethyl-1,4-cyclohexadiene)(ethylbenzene)ruthenium] on a layer of EtOH [ethanol] on each surface", "what_changes": "the surface", "about": "These values are gathered from the members' own records, and the series may have further members that aren't given here. A pair of members is compared in the methods that have both. The methods disagree on it if two put it in opposite orders, each by more than any stated margin, and it's otherwise too close to tell if one is within that margin. Signs are counted likewise. A percentage is null where the mean size is within the margin. Agreement between methods doesn't show that they're right.", "quantities": [{"quantity": "the whole precursor's adsorption energy on the full layer, in eV", "methods_and_checks": ["Plane-wave PAW DFT on slabs in the DFT code. Learned potentials proposed the structures, r²SCAN+rVV10 converged them, and any other method is a single point on those. Energies have no zero-point terms. Each member has the fastest of its searched reactions, by transition-state theory at 250 °C and 10 Pa, so the sort can change along the series. A product can fall back until its by-product leaves, or until a further step uses it up, which is assumed to take a second. An H atom that splits off an arriving molecule on a metal is assumed not to return. The layer is one packing in a small periodic cell, on an ideal slab, and a missing molecule repeats in every cell. A real layer has a range of gaps, and boundaries and dirt, and can spread aside to make room. A co-reactant can also change it, as by hydrolysing a silane's remaining ligands. So these numbers don't say whether a real film grows. No barrier in a layer has been checked against a measurement. Forty cases on layers were searched again, from another seed and with twice the effort. In r²SCAN+rVV10, 76 bound states moved by 0.06 eV on average (5% of the binding), and three were lower by 0.2 to 0.9 eV. 126 reactions' tops moved by 0.15 eV (13% of their mean distance from the gas's level): 12 were lower by 0.2 to 1.3 eV, and 14 higher by 0.2 to 1.0. So the fastest rate at 250 °C moved over a hundredfold on 17 of 75 faces. Both searches share their potentials and their rules for sites, and can miss the same path. These are calculated steps on ideal slabs, and no forecast of whether or where a film grows, even where the methods agree. A rule that we built on such steps called 22 of 50 published cases of selective deposition rightly (44%), where always saying “no selectivity” gets 25."], "members": [{"member": "bare Ru(0001)", "r²SCAN+rVV10": -0.76, "rev-vdW-DF2": -0.67, "optB88-vdW": -0.98}]}, {"quantity": "the energy of the fastest reaction's top on the full layer, from the reactants, in eV"}, {"quantity": "the whole precursor's adsorption energy on the layer with one molecule missing, in eV", "methods_and_checks": ["Plane-wave PAW DFT on slabs in the DFT code. Learned potentials proposed the structures, r²SCAN+rVV10 converged them, and any other method is a single point on those. Energies have no zero-point terms. Each member has the fastest of its searched reactions, by transition-state theory at 250 °C and 10 Pa, so the sort can change along the series. A product can fall back until its by-product leaves, or until a further step uses it up, which is assumed to take a second. An H atom that splits off an arriving molecule on a metal is assumed not to return. The layer is one packing in a small periodic cell, on an ideal slab, and a missing molecule repeats in every cell. A real layer has a range of gaps, and boundaries and dirt, and can spread aside to make room. A co-reactant can also change it, as by hydrolysing a silane's remaining ligands. So these numbers don't say whether a real film grows. No barrier in a layer has been checked against a measurement. Forty cases on layers were searched again, from another seed and with twice the effort. In r²SCAN+rVV10, 76 bound states moved by 0.06 eV on average (5% of the binding), and three were lower by 0.2 to 0.9 eV. 126 reactions' tops moved by 0.15 eV (13% of their mean distance from the gas's level): 12 were lower by 0.2 to 1.3 eV, and 14 higher by 0.2 to 1.0. So the fastest rate at 250 °C moved over a hundredfold on 17 of 75 faces. Both searches share their potentials and their rules for sites, and can miss the same path. These are calculated steps on ideal slabs, and no forecast of whether or where a film grows, even where the methods agree. A rule that we built on such steps called 22 of 50 published cases of selective deposition rightly (44%), where always saying “no selectivity” gets 25."], "members": [{"member": "bare Ru(0001)", "r²SCAN+rVV10": -0.66, "rev-vdW-DF2": -0.55, "optB88-vdW": -0.87}]}, {"quantity": "the energy of the fastest reaction's top on the layer with one molecule missing, from the reactants, in eV"}]}